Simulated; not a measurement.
{"series": "Clusters of 6 Pd atoms", "what_changes": "the substrate", "about": "These values are gathered from the members' own records, and the series may have further members that aren't given here. A pair of members is compared in the methods that have both. The methods disagree on it if two put it in opposite orders, each by more than any stated margin, and it's otherwise too close to tell if one is within that margin. Signs are counted likewise. A percentage is null where the mean size is within the margin. Agreement between methods doesn't show that they're right.", "quantities": [{"quantity": "heaped less flat, for the whole cluster (positive if flat is lower), in eV", "methods_and_checks": ["Slab DFT in our DFT code, on the lowest flat and heaped clusters that a search with learned potentials and DFT found. Each semilocal method relaxed those, and any hybrid's or VASP's values are single points. A positive binding is a gain. One that breaks or much stretches a bond of the slab counts as reacted, and is used only where no other was found, or where most clusters react. A cluster is heaped if an atom sits on top of others, or stands over 1.2 Å above one and clearly further from the slab, so an upright one counts. Any other is called flat, and can be tilted, puckered or even three-dimensional. Either may be a saddle. This method missed our own marks against measurements. In r²SCAN+rVV10, dimers' binding on metals had a median error of 47% (0.09 eV; always guessing the measured median gives 34%), too strong in 6 of 14, with the right sign in 10 of 11 changes over 0.1 eV. Lone atoms' binding, nearly all on metals, had a median error of 26% (0.53 eV; always guessing the measured median gives 15%), too strong in 21 of 26, with the right sign in 48 of 62 changes over 0.1 eV. Whether the flat cluster of six is the lower gave the observed wetting in 50 of 59 pairs, and wrongly said 'wets' in 9 and 'does not wet' in 0, while guessing that metals alone are wetted gets 50. No nitride, silica or passivated face was among these. The search can miss a form's lowest cluster, and the slab, its mesh or a sheet's cell can be too small. A search of twice the effort from another seed, on 25 random pairs whose surface mostly stays intact, ended over 0.1 eV lower for 8 of 129 structures and as much higher for 1 (by at most 1.2 eV, or 11% of that one's binding against free atoms). It found 6 forms that the first hadn't, and missed 3. With a denser mesh (and a metal one layer thicker) or a wider sheet, the binding per atom of 12 clusters of four against free atoms moved by at most 0.09 eV (2%). Heaped less flat moved by at most 0.11 eV (10% of its mean size), but for one case whose new search missed the lowest heap, by 2.0 eV."], "members": [{"member": "Ag(111)", "note": "A reacted structure lies 0.5 eV lower in r²SCAN+rVV10. Its own record lists doubts.", "r²SCAN+rVV10": 0.72, "RPBE": 0.57, "PBEsol": 0.7}, {"member": "Al(111)", "note": "A reacted structure lies 1.8 eV lower in r²SCAN+rVV10. Its own record lists doubts.", "r²SCAN+rVV10": 1.46, "RPBE": 1.38, "PBEsol": 1.51}, {"member": "Co(0001)", "note": "Its own record lists doubts.", "RPBE": 1.15, "r²SCAN+rVV10": 1.68}, {"member": "Cu(100)", "note": "Its own record lists doubts.", "r²SCAN+rVV10": 1.14, "RPBE": 0.8, "PBEsol": 1.04}, {"member": "Cu(111)", "note": "Its own record lists doubts.", "r²SCAN+rVV10": 0.94, "RPBE": 0.74, "PBEsol": 0.88}, {"member": "Ir(111)", "note": "Its own record lists doubts.", "r²SCAN+rVV10": 1.19, "RPBE": 1.01, "PBEsol": 1.23}, {"member": "Mo(110)", "note": "Its own record lists doubts.", "r²SCAN+rVV10": 1.74, "RPBE": 1.68, "PBEsol": 1.69}, {"member": "Pt(111)", "note": "Its own record lists doubts.", "r²SCAN+rVV10": 0.84, "RPBE": 0.69, "PBEsol": 0.84}, {"member": "Rh(111)", "note": "Its own record lists doubts.", "PBEsol": 1.16, "r²SCAN+rVV10": 1.14, "RPBE": 0.97}, {"member": "Ru(0001)", "note": "Its own record lists doubts.", "r²SCAN+rVV10": 1.59, "RPBE": 1.28, "PBEsol": 1.56}, {"member": "Ru(0001), with a quarter layer of O in hcp hollows (2×2)", "note": "A reacted structure lies 0.9 eV lower in r²SCAN+rVV10. Its own record lists doubts.", "r²SCAN+rVV10": 0.89, "RPBE": 0.49, "PBEsol": 0.79}, {"member": "Ta(110)", "note": "Its own record lists doubts.", "r²SCAN+rVV10": 2.29, "RPBE": 2.06, "PBEsol": 2.18}, {"member": "TiN(111), with a full layer of NH in the places of the next N", "note": "Its flat form's atoms differ in height by 1.0 Å, so that form isn't a level layer. Its own record lists doubts.", "r²SCAN+rVV10": -1.58, "PBEsol": -1.69}, {"member": "TiN(111), with a full layer of O in the places of the next N", "note": "Its own record lists doubts.", "r²SCAN+rVV10": -1.48, "RPBE": -1.91, "PBEsol": -1.69}, {"member": "W(110)", "note": "Its own record lists doubts.", "r²SCAN+rVV10": 1.95, "RPBE": 1.84, "PBEsol": 1.86}, {"member": "W(110), with half a layer of O in threefold hollows (2×1)", "note": "Its flat form's atoms differ in height by 1.2 Å, so that form isn't a level layer. Its own record lists doubts.", "r²SCAN+rVV10": 1.29, "RPBE": 0.98, "PBEsol": 1.21}, {"member": "a free monolayer of MoS₂, with one top S in 16 missing", "note": "Its flat form's atoms differ in height by 1.7 Å, so that form isn't a level layer. Its own record lists doubts.", "r²SCAN+rVV10": -0.81, "PBEsol": -0.31, "rev-vdW-DF2": -0.81, "HSE06+D3(BJ)": -0.5}, {"member": "bare AlN(10-10)", "note": "In PBEsol and rev-vdW-DF2 a structure is from another search. Its own record lists doubts.", "r²SCAN+rVV10": 0.22, "PBEsol": 0.29, "rev-vdW-DF2": 0.24, "HSE06+D3(BJ)": 0.04}, {"member": "bare CoSi₂(111), ending in a Si–Co–Si trilayer", "note": "Its flat form's atoms differ in height by 0.9 Å, so that form isn't a level layer. Its own record lists doubts.", "r²SCAN+rVV10": 0.85}, {"member": "bare GaAs(110)", "note": "Its flat form's atoms differ in height by 1.0 Å, so that form isn't a level layer. A reacted structure lies 0.7 eV lower in r²SCAN+rVV10. Its own record lists doubts.", "r²SCAN+rVV10": -0.77, "rev-vdW-DF2": -0.54, "HSE06+D3(BJ)": -1.06}, {"member": "bare GaN(10-10)", "note": "Its own record lists doubts.", "r²SCAN+rVV10": 0.12, "PBEsol": 0.07, "rev-vdW-DF2": 0.14, "HSE06+D3(BJ)": 0.13}, {"member": "bare NiAl(110)", "note": "Its own record lists doubts.", "r²SCAN+rVV10": 0.74, "RPBE": 0.68}, {"member": "bare RuAl(110)", "note": "Its own record lists doubts.", "PBEsol": 1.34, "r²SCAN+rVV10": 1.35, "RPBE": 1.18}, {"member": "bare RuO₂(110)", "note": "Its own record lists doubts.", "PBEsol": -0.01, "r²SCAN+rVV10": -0.31, "RPBE": -0.29}, {"member": "bare Si(100), with buckled dimers (p(2×2))", "note": "Its flat form's atoms differ in height by 1.5 Å, so that form isn't a level layer. A reacted structure lies 0.9 eV lower in r²SCAN+rVV10. Its own record lists doubts.", "r²SCAN+rVV10": 0.49, "rev-vdW-DF2": 0.43, "HSE06+D3(BJ)": 0.31}, {"member": "bare TaC(100)", "note": "Its own record lists doubts.", "r²SCAN+rVV10": 0.21, "RPBE": 0.03, "PBEsol": 0.28}, {"member": "bare TiC(100)", "note": "Its own record lists doubts.", "r²SCAN+rVV10": 0.37, "RPBE": 0.21, "PBEsol": 0.3}, {"member": "bare TiN(100)", "note": "Its own record lists doubts.", "r²SCAN+rVV10": -0.22, "RPBE": -0.27, "PBEsol": -0.27}, {"member": "bare TiN(111), ending in Ti", "note": "Its own record lists doubts.", "PBEsol": 2.75, "r²SCAN+rVV10": 2.74, "RPBE": 2.34}, {"member": "bare WC(0001), ending in W", "note": "Its own record lists doubts.", "r²SCAN+rVV10": 2.02, "RPBE": 1.64, "PBEsol": 1.95}, {"member": "bare ZrN(100)", "note": "Its flat form's atoms differ in height by 1.0 Å, so that form isn't a level layer. Its own record lists doubts.", "r²SCAN+rVV10": -0.04, "RPBE": -0.1, "PBEsol": -0.47}, {"member": "bare cubic TaN(100), distorted", "note": "A reacted structure lies 0.5 eV lower in PBEsol. In r²SCAN+rVV10 and RPBE its lone adatom is another, from a wider search. Its own record lists doubts.", "PBEsol": 0.4, "RPBE": 0.62}, {"member": "bare monoclinic HfO₂(-111)", "note": "Its own record lists doubts.", "r²SCAN+rVV10": -0.59, "PBEsol": -0.55, "rev-vdW-DF2": -0.57, "HSE06+D3(BJ)": -0.64}, {"member": "bare rutile TiO₂(110)", "note": "Its own record lists doubts.", "r²SCAN+rVV10": -0.59, "PBEsol": -0.72, "rev-vdW-DF2": -0.63, "HSE06+D3(BJ)": -0.82}, {"member": "bare tetragonal W₂N(001), of the β-Mo₂N type", "note": "Its flat form's atoms differ in height by 0.8 Å, so that form isn't a level layer. Its own record lists doubts.", "PBEsol": 1.3, "r²SCAN+rVV10": 1.35, "RPBE": 1.19}, {"member": "bare wurtzite ZnO(10-10)", "note": "Its own record lists doubts.", "r²SCAN+rVV10": -0.26, "PBEsol": -0.33, "rev-vdW-DF2": -0.26, "HSE06+D3(BJ)": -0.34}, {"member": "bare α-Al₂O₃(0001)", "note": "Its flat form's atoms differ in height by 1.2 Å, so that form isn't a level layer. Its own record lists doubts.", "r²SCAN+rVV10": -0.05, "PBEsol": -0.09, "rev-vdW-DF2": -0.09, "HSE06+D3(BJ)": 0.04}, {"member": "bare β-Mo₂N(001)", "note": "Its own record lists doubts.", "PBEsol": 1.0, "r²SCAN+rVV10": 1.07, "RPBE": 0.92}, {"member": "bare β-Si₃N₄(0001)", "note": "Its flat form's atoms differ in height by 0.9 Å, so that form isn't a level layer. Its own record lists doubts.", "r²SCAN+rVV10": 1.93, "PBEsol": 1.72, "rev-vdW-DF2": 1.78, "HSE06+D3(BJ)": 2.29}, {"member": "bare θ-TaN(0001), ending in Ta", "note": "Its own record lists doubts.", "PBEsol": 2.44, "r²SCAN+rVV10": 2.5, "RPBE": 2.14}, {"member": "graphene", "note": "Its own record lists doubts.", "r²SCAN+rVV10": -1.87, "PBEsol": -1.74, "rev-vdW-DF2": -1.82}, {"member": "hydroxylated monoclinic HfO₂(-111), with 2.3 terminal OH and 2.3 bridging OH per nm²", "note": "Its own record lists doubts.", "r²SCAN+rVV10": -1.29, "rev-vdW-DF2": -1.37, "HSE06+D3(BJ)": -1.64}, {"member": "hydroxylated α-Al₂O₃(0001), with 15.3 bridging OH per nm²", "note": "Its flat form's atoms differ in height by 1.0 Å, so that form isn't a level layer. Its own record lists doubts.", "r²SCAN+rVV10": -1.83, "HSE06+D3(BJ)": -1.49}, {"member": "monolayer 1T-HfS₂", "note": "Its own record lists doubts.", "r²SCAN+rVV10": 0.09, "PBEsol": 0.31, "rev-vdW-DF2": 0.17, "HSE06+D3(BJ)": 0.17}, {"member": "monolayer 1T-PtSe₂", "note": "A reacted structure lies 2.6 eV lower in r²SCAN+rVV10. Its own record lists doubts.", "r²SCAN+rVV10": 0.21, "PBEsol": 0.18, "rev-vdW-DF2": 0.1, "HSE06+D3(BJ)": 0.56}, {"member": "monolayer 1T-SnS₂", "note": "Its flat form's atoms differ in height by 1.1 Å, so that form isn't a level layer. A reacted structure lies 1.2 eV lower in r²SCAN+rVV10. Its own record lists doubts.", "r²SCAN+rVV10": 0.9, "HSE06+D3(BJ)": 1.09}, {"member": "monolayer MoSe₂", "note": "Its own record lists doubts.", "r²SCAN+rVV10": -0.04, "PBEsol": 0.01, "rev-vdW-DF2": -0.04, "HSE06+D3(BJ)": 0.08}, {"member": "monolayer MoS₂", "note": "Its own record lists doubts.", "r²SCAN+rVV10": 0.09, "PBEsol": 0.06, "rev-vdW-DF2": 0.08, "HSE06+D3(BJ)": 0.13}, {"member": "monolayer MoTe₂", "note": "Its own record lists doubts.", "r²SCAN+rVV10": 0.0, "PBEsol": 0.21, "rev-vdW-DF2": 0.05, "HSE06+D3(BJ)": 0.05}, {"member": "monolayer WSe₂", "note": "Its own record lists doubts.", "r²SCAN+rVV10": -0.31, "PBEsol": 0.07, "rev-vdW-DF2": -0.43, "HSE06+D3(BJ)": 0.43}, {"member": "monolayer h-BN", "note": "Its own record lists doubts.", "r²SCAN+rVV10": -1.92, "PBEsol": -1.94, "rev-vdW-DF2": -1.87, "HSE06+D3(BJ)": -1.87}, {"member": "α-cristobalite SiO₂(101) with 2.4 OSiMe₃ and 2.4 OH per nm²", "note": "Its flat form's atoms differ in height by 1.0 Å, so that form isn't a level layer. Its own record lists doubts.", "r²SCAN+rVV10": -3.93, "PBEsol": -3.24, "rev-vdW-DF2": -3.81, "HSE06+D3(BJ)": -3.24}], "agreement": {"margin": 0.05, "PBEsol against r²SCAN+rVV10": {"on_each_member's_sign": {"agree": 37, "disagree": 1, "too_close_to_tell": 5}, "on_each_pair's_order": {"agree": 842, "disagree": 15, "too_close_to_tell": 46}, "mean_difference": 0.01, "mean_absolute_difference_as_percent_of_the_mean_size": 11.3, "mean_absolute_difference_in_changes_between_members_as_percent_of_their_mean_size": 12.4}, "RPBE against r²SCAN+rVV10": {"on_each_member's_sign": {"agree": 25, "disagree": 0, "too_close_to_tell": 2}, "on_each_pair's_order": {"agree": 328, "disagree": 7, "too_close_to_tell": 16}, "mean_difference": -0.213, "mean_absolute_difference_as_percent_of_the_mean_size": 17.4, "mean_absolute_difference_in_changes_between_members_as_percent_of_their_mean_size": 15.3}, "HSE06+D3(BJ) against r²SCAN+rVV10": {"on_each_member's_sign": {"agree": 16, "disagree": 1, "too_close_to_tell": 4}, "on_each_pair's_order": {"agree": 180, "disagree": 15, "too_close_to_tell": 15}, "mean_difference": 0.0981, "mean_absolute_difference_as_percent_of_the_mean_size": 29.1, "mean_absolute_difference_in_changes_between_members_as_percent_of_their_mean_size": 26.8}, "rev-vdW-DF2 against r²SCAN+rVV10": {"on_each_member's_sign": {"agree": 17, "disagree": 0, "too_close_to_tell": 3}, "on_each_pair's_order": {"agree": 172, "disagree": 2, "too_close_to_tell": 16}, "mean_difference": 0.0015, "mean_absolute_difference_as_percent_of_the_mean_size": 8.0, "mean_absolute_difference_in_changes_between_members_as_percent_of_their_mean_size": 8.0}}}, {"quantity": "binding per atom, against lone adatoms, in eV", "methods_and_checks": ["Slab DFT in our DFT code, on the lowest flat and heaped clusters that a search with learned potentials and DFT found. Each semilocal method relaxed those, and any hybrid's or VASP's values are single points. A positive binding is a gain. One that breaks or much stretches a bond of the slab counts as reacted, and is used only where no other was found, or where most clusters react. A cluster is heaped if an atom sits on top of others, or stands over 1.2 Å above one and clearly further from the slab, so an upright one counts. Any other is called flat, and can be tilted, puckered or even three-dimensional. Either may be a saddle. This method missed our own marks against measurements. In r²SCAN+rVV10, dimers' binding on metals had a median error of 47% (0.09 eV; always guessing the measured median gives 34%), too strong in 6 of 14, with the right sign in 10 of 11 changes over 0.1 eV. Lone atoms' binding, nearly all on metals, had a median error of 26% (0.53 eV; always guessing the measured median gives 15%), too strong in 21 of 26, with the right sign in 48 of 62 changes over 0.1 eV. Whether the flat cluster of six is the lower gave the observed wetting in 50 of 59 pairs, and wrongly said 'wets' in 9 and 'does not wet' in 0, while guessing that metals alone are wetted gets 50. No nitride, silica or passivated face was among these. The search can miss a form's lowest cluster, and the slab, its mesh or a sheet's cell can be too small. A search of twice the effort from another seed, on 25 random pairs whose surface mostly stays intact, ended over 0.1 eV lower for 8 of 129 structures and as much higher for 1 (by at most 1.2 eV, or 11% of that one's binding against free atoms). It found 6 forms that the first hadn't, and missed 3. With a denser mesh (and a metal one layer thicker) or a wider sheet, the binding per atom of 12 clusters of four against free atoms moved by at most 0.09 eV (2%). Heaped less flat moved by at most 0.11 eV (10% of its mean size), but for one case whose new search missed the lowest heap, by 2.0 eV."], "members": [{"member": "Ag(111)", "note": "A reacted structure lies 0.5 eV lower in r²SCAN+rVV10. Its own record lists doubts.", "r²SCAN+rVV10": 0.6, "RPBE": 0.44, "PBEsol": 0.65}, {"member": "Al(111)", "note": "A reacted structure lies 1.8 eV lower in r²SCAN+rVV10. Its own record lists doubts.", "r²SCAN+rVV10": 0.24, "RPBE": 0.09, "PBEsol": 0.25}, {"member": "Co(0001)", "note": "Its own record lists doubts.", "RPBE": 0.29, "r²SCAN+rVV10": 0.47}, {"member": "Cu(100)", "note": "Its own record lists doubts.", "r²SCAN+rVV10": 0.31, "RPBE": 0.19, "PBEsol": 0.34}, {"member": "Cu(111)", "note": "Its own record lists doubts.", "r²SCAN+rVV10": 0.5, "RPBE": 0.34, "PBEsol": 0.53}, {"member": "Ir(111)", "note": "Its own record lists doubts.", "r²SCAN+rVV10": 0.31, "RPBE": 0.18, "PBEsol": 0.35}, {"member": "Mo(110)", "note": "Its own record lists doubts.", "r²SCAN+rVV10": 0.16, "RPBE": 0.07, "PBEsol": 0.17}, {"member": "Pt(111)", "note": "Its own record lists doubts.", "r²SCAN+rVV10": 0.27, "RPBE": 0.16, "PBEsol": 0.34}, {"member": "Rh(111)", "note": "Its own record lists doubts.", "PBEsol": 0.47, "r²SCAN+rVV10": 0.45, "RPBE": 0.31}, {"member": "Ru(0001)", "note": "Its own record lists doubts.", "r²SCAN+rVV10": 0.36, "RPBE": 0.22, "PBEsol": 0.39}, {"member": "Ru(0001), with a quarter layer of O in hcp hollows (2×2)", "note": "A reacted structure lies 0.9 eV lower in r²SCAN+rVV10. Its own record lists doubts.", "r²SCAN+rVV10": 0.23, "RPBE": 0.06, "PBEsol": 0.25}, {"member": "Si(111), with one CH₃ on each top Si atom", "note": "In r²SCAN+rVV10 the lone adatom has sunk into the surface, while 5 of the 6 atoms of the cluster that the energies use lie over 1.5 Å higher. So its bindings against lone adatoms include the cost of bringing those up, and don't say how atoms bind when they meet on top of the surface. A reacted structure lies 8.3 eV lower in r²SCAN+rVV10. A cluster on top may be only metastable, and bindings can't be compared between metals here. Its own record lists doubts.", "r²SCAN+rVV10": -1.03, "PBEsol": -1.3, "rev-vdW-DF2": -0.85, "HSE06+D3(BJ)": -1.19}, {"member": "Ta(110)", "note": "Its own record lists doubts.", "r²SCAN+rVV10": 0.0, "RPBE": -0.09, "PBEsol": 0.03}, {"member": "Ti(0001)", "note": "Its own record lists doubts.", "PBEsol": 0.06, "r²SCAN+rVV10": 0.29, "RPBE": 0.06}, {"member": "TiN(111), with a full layer of F in the places of the next N", "note": "Its own record lists doubts.", "r²SCAN+rVV10": 1.24, "PBEsol": 1.33}, {"member": "TiN(111), with a full layer of NH in the places of the next N", "note": "Its flat form's atoms differ in height by 1.0 Å, so that form isn't a level layer. Its own record lists doubts.", "r²SCAN+rVV10": 1.13, "RPBE": 1.18, "PBEsol": 1.12}, {"member": "TiN(111), with a full layer of O in the places of the next N", "note": "Its own record lists doubts.", "r²SCAN+rVV10": 0.88, "RPBE": 0.9, "PBEsol": 0.91}, {"member": "W(110)", "note": "Its own record lists doubts.", "r²SCAN+rVV10": 0.13, "RPBE": 0.05, "PBEsol": 0.15}, {"member": "W(110), with half a layer of O in threefold hollows (2×1)", "note": "Its flat form's atoms differ in height by 1.2 Å, so that form isn't a level layer. Its own record lists doubts.", "r²SCAN+rVV10": -0.21, "RPBE": -0.27, "PBEsol": -0.22}, {"member": "a free monolayer of MoS₂, with one top S in 16 missing", "note": "The lone adatom sits in the cell's one vacancy, so a binding against lone adatoms or smaller clusters sets one cluster on one vacancy against parts that each have their own. It's far weaker than the binding of an atom that arrives over the perfect sheet, and a negative value doesn't mean that the atoms repel. Its flat form's atoms differ in height by 1.7 Å, so that form isn't a level layer. Its own record lists doubts.", "r²SCAN+rVV10": -1.13, "PBEsol": -1.11, "rev-vdW-DF2": -1.1, "HSE06+D3(BJ)": -1.35}, {"member": "bare AlN(10-10)", "note": "In PBEsol and rev-vdW-DF2 a structure is from another search. Its own record lists doubts.", "r²SCAN+rVV10": 0.57, "PBEsol": 0.62, "rev-vdW-DF2": 0.51, "HSE06+D3(BJ)": 0.35}, {"member": "bare CoSi₂(111), ending in a Si–Co–Si trilayer", "note": "Its flat form's atoms differ in height by 0.9 Å, so that form isn't a level layer. Its own record lists doubts.", "r²SCAN+rVV10": -0.47}, {"member": "bare GaAs(110)", "note": "Its flat form's atoms differ in height by 1.0 Å, so that form isn't a level layer. A reacted structure lies 0.7 eV lower in r²SCAN+rVV10. Its own record lists doubts.", "r²SCAN+rVV10": 0.03, "PBEsol": -0.02, "rev-vdW-DF2": 0.03, "HSE06+D3(BJ)": -0.01}, {"member": "bare GaN(10-10)", "note": "Its own record lists doubts.", "r²SCAN+rVV10": 0.59, "PBEsol": 0.66, "rev-vdW-DF2": 0.53, "HSE06+D3(BJ)": 0.4}, {"member": "bare NiAl(110)", "note": "Its own record lists doubts.", "r²SCAN+rVV10": 0.2, "RPBE": 0.1}, {"member": "bare RuAl(110)", "note": "Its own record lists doubts.", "PBEsol": 0.24, "r²SCAN+rVV10": 0.17, "RPBE": 0.09}, {"member": "bare RuO₂(110)", "note": "Its own record lists doubts.", "PBEsol": 0.9, "r²SCAN+rVV10": 0.8, "RPBE": 0.63}, {"member": "bare Si(100), with buckled dimers (p(2×2))", "note": "In r²SCAN+rVV10 the lone adatom has sunk into the surface, while 4 of the 6 atoms of the cluster that the energies use lie over 1.5 Å higher. So its bindings against lone adatoms include the cost of bringing those up, and don't say how atoms bind when they meet on top of the surface. Its flat form's atoms differ in height by 1.5 Å, so that form isn't a level layer. A reacted structure lies 0.9 eV lower in r²SCAN+rVV10. Its own record lists doubts.", "r²SCAN+rVV10": 0.2, "rev-vdW-DF2": 0.25, "HSE06+D3(BJ)": 0.08}, {"member": "bare TaC(100)", "note": "Its own record lists doubts.", "r²SCAN+rVV10": 0.55, "RPBE": 0.38, "PBEsol": 0.56}, {"member": "bare TiC(100)", "note": "Its own record lists doubts.", "r²SCAN+rVV10": 0.47, "RPBE": 0.32, "PBEsol": 0.5}, {"member": "bare TiN(100)", "note": "Its own record lists doubts.", "r²SCAN+rVV10": 0.75, "RPBE": 0.59, "PBEsol": 0.76}, {"member": "bare TiN(111), ending in Ti", "note": "Its own record lists doubts.", "PBEsol": 0.27, "r²SCAN+rVV10": 0.24, "RPBE": 0.14}, {"member": "bare WC(0001), ending in W", "note": "Its own record lists doubts.", "r²SCAN+rVV10": 0.17, "RPBE": 0.05, "PBEsol": 0.19}, {"member": "bare ZrN(100)", "note": "Its flat form's atoms differ in height by 1.0 Å, so that form isn't a level layer. Its own record lists doubts.", "r²SCAN+rVV10": 0.5, "RPBE": 0.44, "PBEsol": 0.63}, {"member": "bare cubic TaN(100), distorted", "note": "A reacted structure lies 0.5 eV lower in PBEsol. In r²SCAN+rVV10 and RPBE its lone adatom is another, from a wider search. Its own record lists doubts.", "PBEsol": 0.6, "r²SCAN+rVV10": 0.67, "RPBE": 0.54}, {"member": "bare monoclinic HfO₂(-111)", "note": "Its own record lists doubts.", "r²SCAN+rVV10": 0.73, "PBEsol": 0.78, "rev-vdW-DF2": 0.71, "HSE06+D3(BJ)": 0.56}, {"member": "bare rutile TiO₂(110)", "note": "Its own record lists doubts.", "r²SCAN+rVV10": 0.99, "PBEsol": 1.1, "rev-vdW-DF2": 0.98, "HSE06+D3(BJ)": 0.73}, {"member": "bare tetragonal W₂N(001), of the β-Mo₂N type", "note": "Its flat form's atoms differ in height by 0.8 Å, so that form isn't a level layer. Its own record lists doubts.", "PBEsol": -0.17, "r²SCAN+rVV10": -0.14, "RPBE": -0.25}, {"member": "bare wurtzite ZnO(10-10)", "note": "Its own record lists doubts.", "r²SCAN+rVV10": 0.94, "PBEsol": 1.05, "rev-vdW-DF2": 0.88, "HSE06+D3(BJ)": 0.73}, {"member": "bare α-Al₂O₃(0001)", "note": "Its flat form's atoms differ in height by 1.2 Å, so that form isn't a level layer. Its own record lists doubts.", "r²SCAN+rVV10": 1.11, "PBEsol": 1.21, "rev-vdW-DF2": 1.03, "HSE06+D3(BJ)": 0.81}, {"member": "bare β-Mo₂N(001)", "note": "Its own record lists doubts.", "PBEsol": -0.08, "r²SCAN+rVV10": -0.04, "RPBE": -0.17}, {"member": "bare β-Si₃N₄(0001)", "note": "Its flat form's atoms differ in height by 0.9 Å, so that form isn't a level layer. Its own record lists doubts.", "r²SCAN+rVV10": -0.06, "PBEsol": -0.2, "rev-vdW-DF2": -0.1, "HSE06+D3(BJ)": -0.01}, {"member": "bare θ-TaN(0001), ending in Ta", "note": "Its own record lists doubts.", "PBEsol": 0.06, "r²SCAN+rVV10": 0.06, "RPBE": -0.09}, {"member": "graphene", "note": "Its own record lists doubts.", "r²SCAN+rVV10": 1.05, "PBEsol": 1.07, "rev-vdW-DF2": 0.98}, {"member": "hydroxylated monoclinic HfO₂(-111), with 2.3 terminal OH and 2.3 bridging OH per nm²", "note": "Its own record lists doubts.", "r²SCAN+rVV10": 0.26, "rev-vdW-DF2": 0.28, "HSE06+D3(BJ)": 0.19}, {"member": "hydroxylated α-Al₂O₃(0001), with 15.3 bridging OH per nm²", "note": "Its flat form's atoms differ in height by 1.0 Å, so that form isn't a level layer. Its own record lists doubts.", "r²SCAN+rVV10": 1.21, "PBEsol": 1.26, "rev-vdW-DF2": 1.1, "HSE06+D3(BJ)": 0.89}, {"member": "monolayer 1T-HfS₂", "note": "Its own record lists doubts.", "r²SCAN+rVV10": -0.27, "PBEsol": -0.37, "rev-vdW-DF2": -0.28, "HSE06+D3(BJ)": -0.29}, {"member": "monolayer 1T-PtSe₂", "note": "A reacted structure lies 2.6 eV lower in r²SCAN+rVV10. Its own record lists doubts.", "r²SCAN+rVV10": 0.4, "PBEsol": 0.37, "rev-vdW-DF2": 0.35, "HSE06+D3(BJ)": 0.32}, {"member": "monolayer 1T-SnS₂", "note": "Its flat form's atoms differ in height by 1.1 Å, so that form isn't a level layer. A reacted structure lies 1.2 eV lower in r²SCAN+rVV10. Its own record lists doubts.", "r²SCAN+rVV10": -0.2, "HSE06+D3(BJ)": -0.29}, {"member": "monolayer MoSe₂", "note": "Its own record lists doubts.", "r²SCAN+rVV10": 0.35, "PBEsol": 0.31, "rev-vdW-DF2": 0.35, "HSE06+D3(BJ)": 0.23}, {"member": "monolayer MoS₂", "note": "Its own record lists doubts.", "r²SCAN+rVV10": 0.31, "PBEsol": 0.26, "rev-vdW-DF2": 0.29, "HSE06+D3(BJ)": 0.23}, {"member": "monolayer MoTe₂", "note": "Its own record lists doubts.", "r²SCAN+rVV10": 0.23, "PBEsol": 0.24, "rev-vdW-DF2": 0.25, "HSE06+D3(BJ)": 0.11}, {"member": "monolayer WSe₂", "note": "Its own record lists doubts.", "r²SCAN+rVV10": 0.49, "PBEsol": 0.39, "rev-vdW-DF2": 0.49, "HSE06+D3(BJ)": 0.29}, {"member": "monolayer h-BN", "note": "Its own record lists doubts.", "r²SCAN+rVV10": 1.21, "PBEsol": 1.18, "rev-vdW-DF2": 1.11, "HSE06+D3(BJ)": 0.89}, {"member": "α-cristobalite SiO₂(101) with 2.4 OSiMe₃ and 2.4 OH per nm²", "note": "Its flat form's atoms differ in height by 1.0 Å, so that form isn't a level layer. Its own record lists doubts.", "r²SCAN+rVV10": 0.72, "PBEsol": 0.57, "rev-vdW-DF2": 0.72, "HSE06+D3(BJ)": 0.56}, {"member": "α-cristobalite SiO₂(101) with 4.9 F per nm²", "note": "Its own record lists doubts.", "r²SCAN+rVV10": 1.4, "PBEsol": 1.42, "rev-vdW-DF2": 1.48, "HSE06+D3(BJ)": 1.28}, {"member": "α-cristobalite SiO₂(101) with 4.9 single silanols per nm²", "note": "Its own record lists doubts.", "r²SCAN+rVV10": 1.04, "PBEsol": 0.89, "rev-vdW-DF2": 1.06, "HSE06+D3(BJ)": 0.88}, {"member": "β-Si₃N₄(10-10) with 4.5 NH₂ and 4.5 NH per nm²", "note": "Its flat form's atoms differ in height by 1.0 Å, so that form isn't a level layer. Its own record lists doubts.", "r²SCAN+rVV10": 0.96, "PBEsol": 0.78, "rev-vdW-DF2": 0.86, "HSE06+D3(BJ)": 0.69}, {"member": "θ-TaN(0001), with a full layer of NH in the places of the next N", "note": "Its own record lists doubts.", "PBEsol": 1.29, "r²SCAN+rVV10": 1.2, "RPBE": 1.34}], "agreement": {"margin": 0.04, "PBEsol against r²SCAN+rVV10": {"on_each_member's_sign": {"agree": 50, "disagree": 0, "too_close_to_tell": 3}, "on_each_pair's_order": {"agree": 1255, "disagree": 20, "too_close_to_tell": 103}, "mean_difference": -0.00189, "mean_absolute_difference_as_percent_of_the_mean_size": 10.9, "mean_absolute_difference_in_changes_between_members_as_percent_of_their_mean_size": 15.6}, "RPBE against r²SCAN+rVV10": {"on_each_member's_sign": {"agree": 28, "disagree": 1, "too_close_to_tell": 2}, "on_each_pair's_order": {"agree": 406, "disagree": 2, "too_close_to_tell": 57}, "mean_difference": -0.111, "mean_absolute_difference_as_percent_of_the_mean_size": 30.8, "mean_absolute_difference_in_changes_between_members_as_percent_of_their_mean_size": 19.5}, "rev-vdW-DF2 against r²SCAN+rVV10": {"on_each_member's_sign": {"agree": 24, "disagree": 0, "too_close_to_tell": 1}, "on_each_pair's_order": {"agree": 281, "disagree": 0, "too_close_to_tell": 19}, "mean_difference": -0.0156, "mean_absolute_difference_as_percent_of_the_mean_size": 6.9, "mean_absolute_difference_in_changes_between_members_as_percent_of_their_mean_size": 9.7}, "HSE06+D3(BJ) against r²SCAN+rVV10": {"on_each_member's_sign": {"agree": 23, "disagree": 0, "too_close_to_tell": 2}, "on_each_pair's_order": {"agree": 282, "disagree": 1, "too_close_to_tell": 17}, "mean_difference": -0.159, "mean_absolute_difference_as_percent_of_the_mean_size": 24.8, "mean_absolute_difference_in_changes_between_members_as_percent_of_their_mean_size": 15.1}}}, {"quantity": "energy per atom over the bulk metal, in eV", "methods_and_checks": ["Slab DFT in our DFT code, on the lowest flat and heaped clusters that a search with learned potentials and DFT found. Each semilocal method relaxed those, and any hybrid's or VASP's values are single points. A positive binding is a gain. One that breaks or much stretches a bond of the slab counts as reacted, and is used only where no other was found, or where most clusters react. A cluster is heaped if an atom sits on top of others, or stands over 1.2 Å above one and clearly further from the slab, so an upright one counts. Any other is called flat, and can be tilted, puckered or even three-dimensional. Either may be a saddle. This method missed our own marks against measurements. In r²SCAN+rVV10, dimers' binding on metals had a median error of 47% (0.09 eV; always guessing the measured median gives 34%), too strong in 6 of 14, with the right sign in 10 of 11 changes over 0.1 eV. Lone atoms' binding, nearly all on metals, had a median error of 26% (0.53 eV; always guessing the measured median gives 15%), too strong in 21 of 26, with the right sign in 48 of 62 changes over 0.1 eV. Whether the flat cluster of six is the lower gave the observed wetting in 50 of 59 pairs, and wrongly said 'wets' in 9 and 'does not wet' in 0, while guessing that metals alone are wetted gets 50. No nitride, silica or passivated face was among these. The search can miss a form's lowest cluster, and the slab, its mesh or a sheet's cell can be too small. A search of twice the effort from another seed, on 25 random pairs whose surface mostly stays intact, ended over 0.1 eV lower for 8 of 129 structures and as much higher for 1 (by at most 1.2 eV, or 11% of that one's binding against free atoms). It found 6 forms that the first hadn't, and missed 3. With a denser mesh (and a metal one layer thicker) or a wider sheet, the binding per atom of 12 clusters of four against free atoms moved by at most 0.09 eV (2%). Heaped less flat moved by at most 0.11 eV (10% of its mean size), but for one case whose new search missed the lowest heap, by 2.0 eV."], "members": [{"member": "Ag(111)", "note": "A reacted structure lies 0.5 eV lower in r²SCAN+rVV10. Its own record lists doubts.", "r²SCAN+rVV10": 0.78, "RPBE": 0.58, "PBEsol": 0.82}, {"member": "Al(111)", "note": "A reacted structure lies 1.8 eV lower in r²SCAN+rVV10. Its own record lists doubts.", "r²SCAN+rVV10": -0.39, "RPBE": -0.71, "PBEsol": -0.48}, {"member": "Co(0001)", "note": "Its own record lists doubts.", "RPBE": -0.03, "r²SCAN+rVV10": 0.08}, {"member": "Cu(100)", "note": "Its own record lists doubts.", "r²SCAN+rVV10": 0.14, "RPBE": 0.03, "PBEsol": 0.19}, {"member": "Cu(111)", "note": "Its own record lists doubts.", "r²SCAN+rVV10": 0.4, "RPBE": 0.23, "PBEsol": 0.44}, {"member": "Ir(111)", "note": "Its own record lists doubts.", "r²SCAN+rVV10": 0.12, "RPBE": -0.03, "PBEsol": 0.13}, {"member": "Mo(110)", "note": "Its own record lists doubts.", "r²SCAN+rVV10": -0.53, "RPBE": -0.74, "PBEsol": -0.55}, {"member": "Pt(111)", "note": "Its own record lists doubts.", "r²SCAN+rVV10": 0.4, "RPBE": 0.25, "PBEsol": 0.44}, {"member": "Rh(111)", "note": "Its own record lists doubts.", "PBEsol": 0.25, "r²SCAN+rVV10": 0.28, "RPBE": 0.1}, {"member": "Ru(0001)", "note": "Its own record lists doubts.", "r²SCAN+rVV10": -0.03, "RPBE": -0.2, "PBEsol": -0.05}, {"member": "Ru(0001), with a quarter layer of O in hcp hollows (2×2)", "note": "A reacted structure lies 0.9 eV lower in r²SCAN+rVV10. Its own record lists doubts.", "r²SCAN+rVV10": 0.52, "RPBE": 0.4, "PBEsol": 0.52}, {"member": "Si(111), with one CH₃ on each top Si atom", "note": "A reacted structure lies 8.3 eV lower in r²SCAN+rVV10. A cluster on top may be only metastable, and bindings can't be compared between metals here. Its own record lists doubts.", "r²SCAN+rVV10": 1.92, "PBEsol": 1.8, "rev-vdW-DF2": 1.82}, {"member": "Ta(110)", "note": "Its own record lists doubts.", "r²SCAN+rVV10": -1.02, "RPBE": -1.19, "PBEsol": -0.96}, {"member": "Ti(0001)", "note": "Its own record lists doubts.", "PBEsol": -1.06, "r²SCAN+rVV10": -0.83, "RPBE": -1.2}, {"member": "TiN(111), with a full layer of F in the places of the next N", "note": "Its own record lists doubts.", "r²SCAN+rVV10": 2.1, "RPBE": 1.45, "PBEsol": 2.13}, {"member": "TiN(111), with a full layer of NH in the places of the next N", "note": "Its flat form's atoms differ in height by 1.0 Å, so that form isn't a level layer. Its own record lists doubts.", "r²SCAN+rVV10": 1.81, "RPBE": 1.39, "PBEsol": 1.74}, {"member": "TiN(111), with a full layer of O in the places of the next N", "note": "Its own record lists doubts.", "r²SCAN+rVV10": 1.74, "RPBE": 1.34, "PBEsol": 1.77}, {"member": "W(110)", "note": "Its own record lists doubts.", "r²SCAN+rVV10": -0.73, "RPBE": -0.92, "PBEsol": -0.73}, {"member": "W(110), with half a layer of O in threefold hollows (2×1)", "note": "Its flat form's atoms differ in height by 1.2 Å, so that form isn't a level layer. Its own record lists doubts.", "r²SCAN+rVV10": 0.43, "RPBE": 0.3, "PBEsol": 0.46}, {"member": "a free monolayer of MoS₂, with one top S in 16 missing", "note": "Its flat form's atoms differ in height by 1.7 Å, so that form isn't a level layer. Its own record lists doubts.", "r²SCAN+rVV10": 1.01, "PBEsol": 0.98, "rev-vdW-DF2": 0.93}, {"member": "bare AlN(10-10)", "note": "In PBEsol and rev-vdW-DF2 a structure is from another search. Its own record lists doubts.", "r²SCAN+rVV10": 0.82, "PBEsol": 0.77, "rev-vdW-DF2": 0.68}, {"member": "bare CoSi₂(111), ending in a Si–Co–Si trilayer", "note": "Its flat form's atoms differ in height by 0.9 Å, so that form isn't a level layer. Its own record lists doubts.", "r²SCAN+rVV10": -0.52}, {"member": "bare GaAs(110)", "note": "Its flat form's atoms differ in height by 1.0 Å, so that form isn't a level layer. A reacted structure lies 0.7 eV lower in r²SCAN+rVV10. Its own record lists doubts.", "r²SCAN+rVV10": 0.48, "PBEsol": 0.3, "rev-vdW-DF2": 0.41}, {"member": "bare GaN(10-10)", "note": "Its own record lists doubts.", "r²SCAN+rVV10": 0.9, "PBEsol": 0.91, "rev-vdW-DF2": 0.79}, {"member": "bare NiAl(110)", "note": "Its own record lists doubts.", "r²SCAN+rVV10": 0.02, "RPBE": -0.19}, {"member": "bare RuAl(110)", "note": "Its own record lists doubts.", "PBEsol": -0.09, "r²SCAN+rVV10": -0.03, "RPBE": -0.25}, {"member": "bare RuO₂(110)", "note": "Its own record lists doubts.", "PBEsol": 1.04, "r²SCAN+rVV10": 1.03, "RPBE": 0.84}, {"member": "bare Si(100), with buckled dimers (p(2×2))", "note": "Its flat form's atoms differ in height by 1.5 Å, so that form isn't a level layer. A reacted structure lies 0.9 eV lower in r²SCAN+rVV10. Its own record lists doubts.", "r²SCAN+rVV10": -0.1, "rev-vdW-DF2": -0.11}, {"member": "bare TaC(100)", "note": "Its own record lists doubts.", "r²SCAN+rVV10": 0.27, "RPBE": 0.08, "PBEsol": 0.17}, {"member": "bare TiC(100)", "note": "Its own record lists doubts.", "r²SCAN+rVV10": 0.44, "RPBE": 0.22, "PBEsol": 0.36}, {"member": "bare TiN(100)", "note": "Its own record lists doubts.", "r²SCAN+rVV10": 0.86, "RPBE": 0.65, "PBEsol": 0.87}, {"member": "bare TiN(111), ending in Ti", "note": "Its own record lists doubts.", "PBEsol": -0.85, "r²SCAN+rVV10": -0.81, "RPBE": -1.04}, {"member": "bare WC(0001), ending in W", "note": "Its own record lists doubts.", "r²SCAN+rVV10": -0.6, "RPBE": -0.75, "PBEsol": -0.65}, {"member": "bare ZrN(100)", "note": "Its flat form's atoms differ in height by 1.0 Å, so that form isn't a level layer. Its own record lists doubts.", "r²SCAN+rVV10": 0.46, "RPBE": 0.29, "PBEsol": 0.48}, {"member": "bare cubic TaN(100), distorted", "note": "A reacted structure lies 0.5 eV lower in PBEsol. In r²SCAN+rVV10 and RPBE its lone adatom is another, from a wider search. Its own record lists doubts.", "PBEsol": 0.5, "r²SCAN+rVV10": 0.43, "RPBE": 0.15}, {"member": "bare monoclinic HfO₂(-111)", "note": "Its own record lists doubts.", "r²SCAN+rVV10": 1.33, "PBEsol": 1.36, "rev-vdW-DF2": 1.26}, {"member": "bare rutile TiO₂(110)", "note": "Its own record lists doubts.", "r²SCAN+rVV10": 1.45, "PBEsol": 1.48, "rev-vdW-DF2": 1.37}, {"member": "bare tetragonal W₂N(001), of the β-Mo₂N type", "note": "Its flat form's atoms differ in height by 0.8 Å, so that form isn't a level layer. Its own record lists doubts.", "PBEsol": -0.23, "r²SCAN+rVV10": -0.23, "RPBE": -0.36}, {"member": "bare wurtzite ZnO(10-10)", "note": "Its own record lists doubts.", "r²SCAN+rVV10": 1.28, "PBEsol": 1.32, "rev-vdW-DF2": 1.19}, {"member": "bare α-Al₂O₃(0001)", "note": "Its flat form's atoms differ in height by 1.2 Å, so that form isn't a level layer. Its own record lists doubts.", "r²SCAN+rVV10": 1.5, "PBEsol": 1.53, "rev-vdW-DF2": 1.38}, {"member": "bare β-Mo₂N(001)", "note": "Its own record lists doubts.", "PBEsol": 0.06, "r²SCAN+rVV10": 0.09, "RPBE": -0.07}, {"member": "bare β-Si₃N₄(0001)", "note": "Its flat form's atoms differ in height by 0.9 Å, so that form isn't a level layer. Its own record lists doubts.", "r²SCAN+rVV10": 0.16, "PBEsol": 0.13, "rev-vdW-DF2": 0.08}, {"member": "bare θ-TaN(0001), ending in Ta", "note": "Its own record lists doubts.", "PBEsol": -1.04, "r²SCAN+rVV10": -1.01, "RPBE": -1.16}, {"member": "graphene", "note": "Its own record lists doubts.", "r²SCAN+rVV10": 1.88, "PBEsol": 1.84, "rev-vdW-DF2": 1.73}, {"member": "hydroxylated monoclinic HfO₂(-111), with 2.3 terminal OH and 2.3 bridging OH per nm²", "note": "Its own record lists doubts.", "r²SCAN+rVV10": 1.46, "rev-vdW-DF2": 1.37}, {"member": "hydroxylated α-Al₂O₃(0001), with 15.3 bridging OH per nm²", "note": "Its flat form's atoms differ in height by 1.0 Å, so that form isn't a level layer. Its own record lists doubts.", "r²SCAN+rVV10": 1.85, "PBEsol": 1.86, "rev-vdW-DF2": 1.7}, {"member": "monolayer 1T-HfS₂", "note": "Its own record lists doubts.", "r²SCAN+rVV10": 1.04, "PBEsol": 0.78, "rev-vdW-DF2": 0.9}, {"member": "monolayer 1T-PtSe₂", "note": "A reacted structure lies 2.6 eV lower in r²SCAN+rVV10. Its own record lists doubts.", "r²SCAN+rVV10": 1.33, "PBEsol": 1.23, "rev-vdW-DF2": 1.22}, {"member": "monolayer 1T-SnS₂", "note": "Its flat form's atoms differ in height by 1.1 Å, so that form isn't a level layer. A reacted structure lies 1.2 eV lower in r²SCAN+rVV10. Its own record lists doubts.", "r²SCAN+rVV10": 1.06}, {"member": "monolayer MoSe₂", "note": "Its own record lists doubts.", "r²SCAN+rVV10": 1.61, "PBEsol": 1.54, "rev-vdW-DF2": 1.51}, {"member": "monolayer MoS₂", "note": "Its own record lists doubts.", "r²SCAN+rVV10": 1.49, "PBEsol": 1.4, "rev-vdW-DF2": 1.4}, {"member": "monolayer MoTe₂", "note": "Its own record lists doubts.", "r²SCAN+rVV10": 1.34, "PBEsol": 1.25, "rev-vdW-DF2": 1.25}, {"member": "monolayer WSe₂", "note": "Its own record lists doubts.", "r²SCAN+rVV10": 1.7, "PBEsol": 1.67, "rev-vdW-DF2": 1.57}, {"member": "monolayer h-BN", "note": "Its own record lists doubts.", "r²SCAN+rVV10": 1.94, "PBEsol": 1.91, "rev-vdW-DF2": 1.78}, {"member": "α-cristobalite SiO₂(101) with 2.4 OSiMe₃ and 2.4 OH per nm²", "note": "Its flat form's atoms differ in height by 1.0 Å, so that form isn't a level layer. Its own record lists doubts.", "r²SCAN+rVV10": 1.83, "PBEsol": 1.85, "rev-vdW-DF2": 1.76}, {"member": "α-cristobalite SiO₂(101) with 4.9 F per nm²", "note": "Its own record lists doubts.", "r²SCAN+rVV10": 2.08, "PBEsol": 2.1, "rev-vdW-DF2": 1.94}, {"member": "α-cristobalite SiO₂(101) with 4.9 single silanols per nm²", "note": "Its own record lists doubts.", "r²SCAN+rVV10": 1.94, "PBEsol": 1.95, "rev-vdW-DF2": 1.81}, {"member": "β-Si₃N₄(10-10) with 4.5 NH₂ and 4.5 NH per nm²", "note": "Its flat form's atoms differ in height by 1.0 Å, so that form isn't a level layer. Its own record lists doubts.", "r²SCAN+rVV10": 1.6, "PBEsol": 1.59, "rev-vdW-DF2": 1.49}, {"member": "θ-TaN(0001), with a full layer of NH in the places of the next N", "note": "Its own record lists doubts.", "PBEsol": 1.85, "r²SCAN+rVV10": 1.87, "RPBE": 1.41}], "agreement": {"margin": 0.04, "PBEsol against r²SCAN+rVV10": {"on_each_member's_sign": {"agree": 51, "disagree": 0, "too_close_to_tell": 2}, "on_each_pair's_order": {"agree": 1301, "disagree": 12, "too_close_to_tell": 65}, "mean_difference": -0.0257, "mean_absolute_difference_as_percent_of_the_mean_size": 5.0, "mean_absolute_difference_in_changes_between_members_as_percent_of_their_mean_size": 6.7}, "RPBE against r²SCAN+rVV10": {"on_each_member's_sign": {"agree": 25, "disagree": 1, "too_close_to_tell": 6}, "on_each_pair's_order": {"agree": 466, "disagree": 0, "too_close_to_tell": 30}, "mean_difference": -0.225, "mean_absolute_difference_as_percent_of_the_mean_size": 35.1, "mean_absolute_difference_in_changes_between_members_as_percent_of_their_mean_size": 12.7}, "rev-vdW-DF2 against r²SCAN+rVV10": {"on_each_member's_sign": {"agree": 25, "disagree": 0}, "on_each_pair's_order": {"agree": 280, "disagree": 0, "too_close_to_tell": 20}, "mean_difference": -0.104, "mean_absolute_difference_as_percent_of_the_mean_size": 7.7, "mean_absolute_difference_in_changes_between_members_as_percent_of_their_mean_size": 6.2}}}]}